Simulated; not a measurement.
{"material": "I4/mmm Pt₂Si(101) on I4/mmm Ba₄As₂O(001)", "family": "metals on semiconductors and insulators", "design": {"substrate": "Ba4As2O", "film": "Pt2Si", "fit": 1}, "method": "One abrupt interface between two stoichiometric slabs in vacuum, at 0 K, with the film strained to the substrate. Indices are on the axes of each space group's standard setting. Each crystal was relaxed beforehand in r²SCAN+rVV10 in VASP. The learned potential PET-MAD ranked its faces and endings, and with D3 chose the arrangement, and but for magnetic metals and some other magnets set the film's thinning and inner displacements and each slab's far face, which DFT holds as they are. r²SCAN+rVV10 in our DFT code (PAW, 480 eV, dipole correction) relaxed up to 6 Å on each side of the interface, and the same atoms of each slab alone, for up to three pairs of endings. The values are those of the pair with the highest work of separation less the cost of its two cuts, which is the potential's less what the bare slabs gain in DFT. Band edges are those of the unstrained bulk crystals in HSE06, plus any spin–orbit shift from r²SCAN in VASP, lined up by the atoms' potentials in each slab's middle, and followed to the interface along any field there.", "check_against_measurements": {"summary": "The barriers were compared with published measurements on 249 pairs, whatever face was measured and with a pair's two barriers related by its measured gap, and were 0.45 eV off for electrons and 0.53 for holes (root mean square), with the largest misses on wide gaps. Their differences between two substrates under one metal beat predicting none, though for electrons only narrowly without the gaps of over 5 eV, but those between two metals on one substrate didn't: they were 0.44 eV off against 0.38, though 70% of those measured at 0.2 eV or more had the right sign. The works were compared with those of 62 pairs, mostly from liquid drops on ceramics or glass and then raised by 28% (the median by which the solid metals' calculated surface energies exceed their liquids' measured surface tensions), and were 0.76 J/m² too high on average, most of all on nitrides, SiC and diamond, and their differences were worse than predicting none (1.04 against 0.54 J/m²). The dipole is unchecked. Where two metals' barriers were calculated to differ by 0.65 eV or more, the measured difference was typically a third of that, so a ranking of metals is the calculation's, and may not hold in real contacts. The 25 electron barriers that were calculated at 0.6 eV or less, with 1.5 eV or more for holes, were 0.5 eV too low on average. About a fifth of the library was added after this comparison: most of its magnets, ordered alloys and semimetals, every crystal of over 24 atoms, and those with Pr, Nd or a noble gas. Eleven electron barriers with those metals, seven of them Cr's, were then 0.77 eV off, or 0.43 without Cr on BN, which was 2.2 eV too low. Three more were stopped unfinished.", "properties": {"electron barrier": {"bar": "missed, with an error in a change of substrate of 0.63 eV, against a bar of 0.40 and 1.31 for predicting no change", "least_change_taken_as_resolved": "0.65 eV"}, "hole barrier": {"bar": "missed, with an error in a change of substrate of 0.80 eV, against a bar of 0.40 and 1.71 for predicting no change", "least_change_taken_as_resolved": "0.8 eV"}}, "failed": {"a barrier's change between two metals on one substrate": "an error of 0.44 eV, against a bar of 0.40 and 0.38 for predicting no change", "work of separation": "an error in a change of 1.04 J/m², against a bar of 0.45 and 0.54 for predicting no change"}}, "known_limit": "Against measurements of liquid metals on crystals with a gap, this method's works of separation did worse than predicting no change. They are those of ideal, clean faces, and can be many times the measured ones, above all on diamond, SiC and nitrides. Our DFT code often warns that a k-mesh, which is shifted off Γ, lacks the crystal's symmetry. For 107 bulk crystals with that warning, the HSE06 gaps were within 0.1 eV of VASP's. Its effect on the slabs is untested.", "warnings": ["Nothing tests how far the two crystals would react in time, or whether this interface could be grown. Other faces, endings or oxygen contents can give very different values."], "substrate": {"formula": "Ba4As2O", "space_group": "I4/mmm", "lattice_lengths_A": [5.136, 5.136, 17.242], "face": "(001)", "cells_in_the_ending": 1, "outer_planes_before_relaxing": "Ba, As at 0.7 Å", "on_the_relaxed_bare_face": "each element's outermost atom lies at a depth of 0.0 Å for Ba, 0.7 Å for As and 2.5 Å for O", "hse06_gap_eV": 1.13, "r2scan_rvv10_gap_without_spin_orbit_coupling_eV": 0.94, "spin_orbit_coupling_included": true, "bare_ionisation_energy_eV": 3.34, "bare_electron_affinity_eV": 2.21}, "film": {"formula": "Pt2Si", "space_group": "I4/mmm", "lattice_lengths_A": [3.938, 3.938, 5.954], "face": "(101)", "cells_in_the_ending": 1, "outer_planes_before_relaxing": "Pt, Si at 0.8 Å, Pt at 1.6 Å", "on_the_relaxed_bare_face": "each element's outermost atom lies at a depth of 0.0 Å for Pt and 0.4 Å for Si", "note": "The lattice lengths are the unstrained crystal's, and the bare levels the strained film's.", "bare_work_function_eV": 5.23}, "fit": "9 cells of Pt₂Si(101) on 5 of Ba₄As₂O(001), with [10-1] along [1-10], in 131.9 Å² and 213 atoms; the film is strained by +2.5% and +1.8% in the plane and −2.1% along its normal", "values": {"electron_barrier_eV": 0.57, "hole_barrier_eV": 0.56, "work_of_separation_J_per_m2": 1.32, "shortest_distance_across_A": 2.61, "interface_dipole_eV": 2.45}, "standard_errors": {}, "definitions": {"electron_barrier_eV": "The substrate's conduction edge less the Fermi level.", "hole_barrier_eV": "The Fermi level less the substrate's valence edge.", "work_of_separation_J_per_m2": "The energy to part the interface into two relaxed slabs, with the film still strained.", "shortest_distance_across_A": "The shortest distance between an atom of the substrate and one of the film.", "interface_dipole_eV": "How far joining raises the film's levels against the substrate's, from where a common vacuum level puts them."}, "search": ["the learned potential PET-MAD, with D3's dispersion, relaxed 32 placings, and has a work of separation of 1.46 J/m² for this one", "Ba₄As₂O ends, before relaxing and in one cell of its face, in Ba, As at 0.7 Å", "Pt₂Si ends, before relaxing and in one cell of its face, in Pt, Si at 0.8 Å, Pt at 1.6 Å"], "other_endings": [], "bonding": "shortest distance across 2.61 Å (Pt–As, the film's atom first); contacts within 1.17 times their covalent radii and 0.7 Å of both atoms' shortest: Pt–As 3.8 per nm² at 2.61–2.83 Å, Pt–Ba 5.3 per nm² at 2.90–3.82 Å, Si–Ba 6.8 per nm² at 3.40–3.62 Å", "structure": {"cell_A": [[5.136, 5.136, 0.0], [-15.408, 10.272, 0.0], [0.0, 0.0, 50.4]], "symbols": "Ba As Ba Ba O As Ba Ba As Ba Ba O As Ba Ba As Ba Ba O As Ba Ba As Ba Ba O As Ba Ba As Ba Ba O As Ba Ba As Ba Ba O As Ba Ba As Ba Ba O As Ba Ba As Ba Ba O As Ba Ba As Ba Ba O As Ba Ba As Ba Ba O As Ba Ba As Ba Ba O As Ba Ba As Ba Ba O As Ba Ba As Ba Ba O As Ba Ba As Ba Ba O As Ba Ba As Ba Ba O As Ba Pt Si Pt Pt Si Pt Pt Si Pt Pt Si Pt Pt Si Pt Pt Si Pt Pt Si Pt Pt Si Pt Pt Si Pt Pt Si Pt Pt Si Pt Pt Si Pt Pt Si Pt Pt Si Pt Pt Si Pt Pt Si Pt Pt Si Pt Pt Si Pt Pt Si Pt Pt Si Pt Pt Si Pt Pt Si Pt Pt Si Pt Pt Si Pt Pt Si Pt Pt Si Pt Pt Si Pt Pt Si Pt Pt Si Pt Pt Si Pt Pt Si Pt Pt Si Pt Pt Si Pt Pt Si Pt Pt Si Pt Pt Si Pt", "substrate_atoms": 105, "positions_from_the_learned_potential_A": [[-10.27, 10.29, 7.09], [-7.71, 12.84, 7.82], [-7.71, 10.27, 10.06], [-10.28, 12.85, 10.07], [-10.27, 10.28, 9.65], [-7.7, 12.84, 12.56], [-10.27, 10.27, 13.24], [-7.7, 12.84, 15.82], [-10.27, 10.27, 16.5], [-10.27, 12.84, 18.84], [-7.7, 10.27, 18.84], [-7.7, 12.84, 18.84], [-10.27, 10.27, 21.18], [-7.7, 12.84, 21.86], [-10.27, 10.27, 24.44], [-7.7, 12.84, 25.12], [-7.7, 10.12, 27.34], [-10.01, 12.87, 27.58], [-10.31, 10.3, 27.3], [-7.58, 12.81, 29.83], [-10.26, 9.98, 30.36], [-5.13, 5.15, 7.09], [-2.57, 7.7, 7.82], [-2.57, 5.14, 10.06], [-5.14, 7.71, 10.07], [-5.13, 5.14, 9.65], [-2.57, 7.7, 12.56], [-5.14, 5.14, 13.24], [-2.57, 7.7, 15.82], [-5.14, 5.14, 16.5], [-5.14, 7.7, 18.84], [-2.57, 5.14, 18.84], [-2.57, 7.7, 18.84], [-5.14, 5.14, 21.18], [-2.57, 7.7, 21.86], [-5.14, 5.14, 24.44], [-2.57, 7.7, 25.12], [-2.57, 5.13, 27.32], [-4.85, 7.72, 27.69], [-5.14, 5.17, 27.22], [-2.31, 7.49, 29.92], [-5.03, 4.7, 30.4], [-5.13, 10.29, 7.09], [-7.71, 7.7, 7.82], [-7.71, 5.14, 10.06], [-10.28, 7.71, 10.07], [-5.13, 10.28, 9.65], [-7.7, 7.7, 12.56], [-5.14, 10.27, 13.24], [-7.7, 7.7, 15.82], [-5.14, 10.27, 16.5], [-10.27, 7.7, 18.84], [-2.57, 10.27, 18.84], [-7.7, 7.7, 18.84], [-5.14, 10.27, 21.18], [-7.7, 7.7, 21.86], [-5.14, 10.27, 24.44], [-7.7, 7.7, 25.12], [-7.67, 5.38, 27.55], [-10.42, 7.71, 27.35], [-5.11, 10.23, 27.29], [-7.72, 7.82, 29.82], [-5.42, 10.27, 30.37], [0.0, 0.01, 7.09], [2.56, 2.57, 7.82], [-12.84, 10.27, 10.06], [-0.0, 2.57, 10.07], [0.0, 0.0, 9.65], [2.57, 2.57, 12.56], [0.0, 0.0, 13.24], [2.57, 2.57, 15.82], [0.0, 0.0, 16.5], [-0.0, 2.57, 18.84], [-12.84, 10.27, 18.84], [2.57, 2.57, 18.84], [0.0, 0.0, 21.18], [2.57, 2.57, 21.86], [0.0, 0.0, 24.44], [2.57, 2.57, 25.12], [-12.83, 10.57, 27.66], [-0.05, 2.56, 27.32], [-15.38, 10.26, 27.22], [2.37, 2.81, 29.92], [4.69, 5.24, 30.4], [0.0, 5.15, 7.09], [-2.57, 2.57, 7.82], [2.57, 5.14, 10.06], [-0.0, 7.71, 10.07], [0.0, 5.14, 9.65], [-2.57, 2.57, 12.56], [-0.0, 5.14, 13.24], [-2.57, 2.57, 15.82], [-0.0, 5.14, 16.5], [-0.0, 7.7, 18.84], [2.57, 5.14, 18.84], [-2.57, 2.57, 18.84], [-0.0, 5.14, 21.18], [-2.57, 2.57, 21.86], [-0.0, 5.14, 24.44], [-2.57, 2.57, 25.12], [2.57, 5.08, 27.37], [-0.02, 7.7, 27.38], [-0.0, 5.12, 27.11], [-2.55, 2.58, 29.7], [-0.22, 4.9, 30.19], [3.61, 5.89, 43.31], [-11.24, 13.87, 42.93], [-14.63, 10.47, 41.98], [-11.21, 13.89, 40.42], [-14.65, 10.45, 39.61], [3.6, 5.87, 38.84], [-14.75, 10.35, 37.2], [3.47, 5.79, 36.41], [-11.32, 13.79, 35.67], [3.32, 5.78, 34.01], [1.16, 6.29, 33.01], [-14.75, 10.37, 33.1], [-12.94, 12.17, 43.31], [-12.38, 9.87, 42.93], [-10.64, 11.61, 41.98], [-12.35, 9.9, 40.42], [-10.65, 11.59, 39.61], [-12.95, 12.15, 38.84], [-10.76, 11.49, 37.2], [-13.07, 12.06, 36.46], [-12.47, 9.77, 35.65], [-13.05, 12.15, 34.13], [0.02, 2.4, 33.07], [-10.74, 11.49, 32.94], [-8.94, 13.31, 43.31], [-8.38, 11.01, 42.93], [-6.64, 12.75, 41.98], [-8.35, 11.04, 40.42], [-6.66, 12.74, 39.61], [-8.96, 13.29, 38.84], [-6.76, 12.63, 37.2], [-9.04, 13.18, 36.45], [-8.53, 10.85, 35.64], [-8.93, 13.13, 34.1], [-11.34, 13.79, 33.24], [-6.82, 12.63, 32.32], [-10.08, 9.31, 43.31], [-9.52, 7.02, 42.93], [-7.78, 8.76, 41.98], [-9.49, 7.05, 40.42], [-7.8, 8.74, 39.61], [-10.1, 9.29, 38.84], [-7.9, 8.64, 37.2], [-10.19, 9.18, 36.43], [-9.68, 6.87, 35.64], [-10.19, 9.08, 34.02], [-12.44, 9.75, 33.17], [-7.9, 8.58, 32.32], [-6.09, 10.45, 43.31], [-5.53, 8.16, 42.93], [-3.79, 9.9, 41.98], [-5.5, 8.19, 40.42], [-3.8, 9.88, 39.61], [-6.1, 10.44, 38.84], [-3.91, 9.78, 37.2], [-6.22, 10.34, 36.43], [-5.63, 8.07, 35.65], [-6.32, 10.34, 34.02], [-8.44, 10.87, 33.1], [-3.91, 9.79, 32.94], [-7.23, 6.46, 43.31], [-1.53, 9.3, 42.93], [-4.93, 5.9, 41.98], [-1.51, 9.33, 40.42], [-4.95, 5.89, 39.61], [-7.25, 6.44, 38.84], [-5.05, 5.78, 37.2], [-7.36, 6.36, 36.45], [-1.61, 9.21, 35.67], [-7.4, 6.46, 34.1], [-9.66, 6.96, 33.09], [-5.03, 5.78, 33.11], [-3.23, 7.6, 43.31], [-2.68, 5.31, 42.93], [-0.94, 7.04, 41.98], [-2.65, 5.33, 40.42], [-0.95, 7.03, 39.61], [-3.25, 7.58, 38.84], [-1.05, 6.93, 37.2], [-3.34, 7.47, 36.46], [-2.79, 5.14, 35.59], [-3.25, 7.48, 34.13], [-5.65, 8.09, 33.17], [-1.17, 6.96, 32.36], [-4.38, 3.61, 43.31], [1.32, 6.45, 42.93], [-2.08, 3.05, 41.98], [1.35, 6.48, 40.42], [-2.09, 3.03, 39.61], [-4.39, 3.59, 38.84], [-2.2, 2.93, 37.2], [-4.47, 3.46, 36.41], [1.15, 6.28, 35.63], [-4.48, 3.31, 34.01], [-1.61, 9.19, 33.24], [-2.27, 2.86, 32.25], [-0.38, 4.75, 43.31], [0.18, 2.45, 42.93], [1.92, 4.19, 41.98], [0.21, 2.48, 40.42], [1.9, 4.18, 39.61], [-0.4, 4.73, 38.84], [1.8, 4.07, 37.2], [-0.51, 4.62, 36.39], [0.01, 2.34, 35.59], [-0.51, 4.62, 33.91], [-2.72, 5.14, 33.08], [1.84, 3.95, 32.36]], "relaxed_positions_A": [[-10.27, 10.29, 7.09], [-7.71, 12.84, 7.82], [-7.71, 10.27, 10.06], [-10.28, 12.85, 10.07], [-10.27, 10.28, 9.65], [-7.7, 12.84, 12.56], [-10.27, 10.27, 13.24], [-7.7, 12.84, 15.82], [-10.27, 10.27, 16.5], [-10.27, 12.84, 18.84], [-7.7, 10.27, 18.84], [-7.7, 12.84, 18.84], [-10.27, 10.27, 21.18], [-7.7, 12.84, 21.86], [-10.27, 10.27, 24.44], [-7.7, 12.84, 25.12], [-7.7, 10.28, 27.34], [-10.22, 12.85, 27.56], [-10.3, 10.3, 27.24], [-7.56, 12.82, 29.82], [-10.29, 10.03, 30.35], [-5.13, 5.15, 7.09], [-2.57, 7.7, 7.82], [-2.57, 5.14, 10.06], [-5.14, 7.71, 10.07], [-5.13, 5.14, 9.65], [-2.57, 7.7, 12.56], [-5.14, 5.14, 13.24], [-2.57, 7.7, 15.82], [-5.14, 5.14, 16.5], [-5.14, 7.7, 18.84], [-2.57, 5.14, 18.84], [-2.57, 7.7, 18.84], [-5.14, 5.14, 21.18], [-2.57, 7.7, 21.86], [-5.14, 5.14, 24.44], [-2.57, 7.7, 25.12], [-2.57, 5.15, 27.31], [-5.06, 7.7, 27.52], [-5.16, 5.15, 27.19], [-2.28, 7.55, 29.88], [-4.99, 4.79, 30.34], [-5.13, 10.29, 7.09], [-7.71, 7.7, 7.82], [-7.71, 5.14, 10.06], [-10.28, 7.71, 10.07], [-5.13, 10.28, 9.65], [-7.7, 7.7, 12.56], [-5.14, 10.27, 13.24], [-7.7, 7.7, 15.82], [-5.14, 10.27, 16.5], [-10.27, 7.7, 18.84], [-2.57, 10.27, 18.84], [-7.7, 7.7, 18.84], [-5.14, 10.27, 21.18], [-7.7, 7.7, 21.86], [-5.14, 10.27, 24.44], [-7.7, 7.7, 25.12], [-7.69, 5.19, 27.56], [-10.26, 7.71, 27.33], [-5.11, 10.24, 27.24], [-7.72, 7.85, 29.83], [-5.37, 10.25, 30.35], [0.0, 0.01, 7.09], [2.56, 2.57, 7.82], [-12.84, 10.27, 10.06], [-0.0, 2.57, 10.07], [0.0, 0.0, 9.65], [2.57, 2.57, 12.56], [0.0, 0.0, 13.24], [2.57, 2.57, 15.82], [0.0, 0.0, 16.5], [0.0, 2.57, 18.84], [-12.84, 10.27, 18.84], [2.57, 2.57, 18.84], [0.0, 0.0, 21.18], [2.57, 2.57, 21.86], [0.0, 0.0, 24.44], [2.57, 2.57, 25.12], [-12.84, 10.35, 27.53], [0.02, 2.56, 27.31], [-15.4, 10.25, 27.2], [2.42, 2.85, 29.89], [4.81, 5.28, 30.34], [0.0, 5.15, 7.09], [-2.57, 2.57, 7.82], [2.57, 5.14, 10.06], [-0.0, 7.71, 10.07], [0.0, 5.14, 9.65], [-2.57, 2.57, 12.56], [0.0, 5.14, 13.24], [-2.57, 2.57, 15.82], [0.0, 5.14, 16.5], [0.0, 7.7, 18.84], [2.57, 5.14, 18.84], [-2.57, 2.57, 18.84], [0.0, 5.14, 21.18], [-2.57, 2.57, 21.86], [0.0, 5.14, 24.44], [-2.57, 2.57, 25.12], [2.56, 5.15, 27.33], [0.01, 7.7, 27.33], [-0.01, 5.12, 27.1], [-2.54, 2.6, 29.7], [-0.19, 4.95, 30.17], [3.56, 5.84, 43.33], [-11.29, 13.82, 42.95], [-14.69, 10.42, 42.01], [-11.26, 13.85, 40.44], [-14.7, 10.4, 39.63], [3.54, 5.82, 38.87], [-14.8, 10.3, 37.23], [3.42, 5.74, 36.44], [-11.38, 13.74, 35.67], [3.3, 5.75, 34.04], [1.12, 6.25, 33.03], [-14.81, 10.32, 33.08], [-12.99, 12.12, 43.33], [-12.43, 9.82, 42.95], [-10.69, 11.56, 42.01], [-12.4, 9.85, 40.44], [-10.7, 11.55, 39.63], [-13.01, 12.1, 38.87], [-10.81, 11.44, 37.23], [-13.12, 12.02, 36.47], [-12.51, 9.72, 35.66], [-13.12, 12.09, 34.15], [-0.04, 2.37, 33.12], [-10.81, 11.44, 32.97], [-8.99, 13.26, 43.33], [-8.44, 10.96, 42.95], [-6.7, 12.7, 42.01], [-8.41, 10.99, 40.44], [-6.71, 12.69, 39.63], [-9.01, 13.24, 38.87], [-6.81, 12.58, 37.23], [-9.1, 13.13, 36.47], [-8.57, 10.82, 35.66], [-9.01, 13.1, 34.12], [-11.4, 13.74, 33.24], [-6.87, 12.57, 32.36], [-10.14, 9.26, 43.33], [-9.58, 6.97, 42.95], [-7.84, 8.71, 42.01], [-9.55, 7.0, 40.44], [-7.85, 8.69, 39.63], [-10.15, 9.25, 38.87], [-7.96, 8.59, 37.23], [-10.25, 9.13, 36.45], [-9.72, 6.84, 35.66], [-10.23, 9.05, 34.05], [-12.49, 9.69, 33.19], [-7.96, 8.54, 32.36], [-6.14, 10.41, 43.33], [-5.58, 8.11, 42.95], [-3.84, 9.85, 42.01], [-5.55, 8.14, 40.44], [-3.86, 9.83, 39.63], [-6.16, 10.39, 38.87], [-3.96, 9.73, 37.23], [-6.27, 10.29, 36.46], [-5.68, 8.03, 35.66], [-6.35, 10.32, 34.05], [-8.5, 10.82, 33.13], [-3.96, 9.74, 32.98], [-7.28, 6.41, 43.33], [-1.59, 9.25, 42.95], [-4.98, 5.85, 42.01], [-1.56, 9.28, 40.44], [-5.0, 5.84, 39.63], [-7.3, 6.39, 38.87], [-5.1, 5.74, 37.23], [-7.4, 6.31, 36.47], [-1.66, 9.16, 35.67], [-7.44, 6.4, 34.12], [-9.72, 6.91, 33.12], [-5.09, 5.73, 33.07], [-3.29, 7.55, 43.33], [-2.73, 5.26, 42.95], [-0.99, 7.0, 42.01], [-2.7, 5.29, 40.44], [-1.0, 6.98, 39.63], [-3.3, 7.53, 38.87], [-1.11, 6.88, 37.23], [-3.39, 7.42, 36.47], [-2.82, 5.1, 35.62], [-3.32, 7.42, 34.14], [-5.71, 8.05, 33.2], [-1.2, 6.9, 32.41], [-4.43, 3.56, 43.33], [1.27, 6.4, 42.95], [-2.13, 3.0, 42.01], [1.3, 6.43, 40.44], [-2.14, 2.99, 39.63], [-4.45, 3.54, 38.87], [-2.25, 2.88, 37.23], [-4.52, 3.41, 36.44], [1.11, 6.24, 35.64], [-4.52, 3.3, 34.03], [-1.66, 9.13, 33.24], [-2.32, 2.81, 32.29], [-0.43, 4.7, 43.33], [0.12, 2.4, 42.95], [1.86, 4.14, 42.01], [0.15, 2.43, 40.44], [1.85, 4.13, 39.63], [-0.45, 4.68, 38.87], [1.75, 4.02, 37.23], [-0.55, 4.57, 36.43], [-0.03, 2.31, 35.62], [-0.55, 4.59, 33.95], [-2.77, 5.09, 33.12], [1.77, 3.93, 32.41]], "largest_force_eV_per_A": 0.012}, "run_times": ["structure search with the learned potential PET-MAD and D3 (213 atoms): 453 s on 16 vCPUs (AMD EPYC).", "r²SCAN+rVV10 potentials and edges of a bulk crystal in our DFT code (7 atoms): 6 s on 16 vCPUs (AMD EPYC).", "HSE06 band edges of a bulk crystal in our DFT code (7 atoms): 10 s on 16 vCPUs (AMD EPYC).", "r²SCAN+rVV10 relaxation of a slab in our DFT code, 3 runs (105 to 213 atoms): 78 to 2,780 s each on 16 vCPUs (AMD EPYC).", "r²SCAN+rVV10 single point of a slab in our DFT code (213 atoms): 530 s on 60 vCPUs (Intel Xeon).", "r²SCAN+rVV10 single point of a slab in our DFT code, 2 runs (105 to 108 atoms): 208 to 209 s each on 16 vCPUs (AMD EPYC)."]}